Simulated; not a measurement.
{"series": "Reactions of GeH4 in the gas: abstraction at Ge–H", "what_changes": "the other molecule", "about": "These values are gathered from the members' own records, and the series may have further members that aren't given here. A pair of members is compared in the methods that have both. The methods disagree on it if two put it in opposite orders, each by more than any stated margin, and it's otherwise too close to tell if one is within that margin. Signs are counted likewise. A percentage is null where the mean size is within the margin. Agreement between methods doesn't show that they're right.", "quantities": [{"quantity": "the reaction's enthalpy at 298 K, in kJ/mol", "methods_and_checks": ["Single points in def2-TZVPD in PySCF, on ωB97X-D3(BJ) structures (or in a few cases ωB97X-V's) that the learned potential OrbMol-v2 proposed, with harmonic thermal terms. Each is one reaction of free molecules in the gas, which was listed by rule, and the pair may react faster in another way. Against measurements on small molecules, ωB97M-V missed three of our five marks. Its reaction enthalpies are off by 7 kJ/mol on average (8%) in 27 cases with no transition metal, which passed, and by 20 (24%) in 14 with one, which missed. Its 16 rates of abstraction are off threefold on average, which passed. Its 12 other rates are off twentyfold, and their changes between like cases by 106%, which missed. The worst are its only two of transition metals: Ti(NMe2)4 with NH3 is ten million times too slow, for no known reason, and Fe(CO)4 with H2, which changes spin, 20,000 times too fast. Its 20 activation energies are off by 7 kJ/mol (42%), which missed. In that order CCSD(T), which lacks that Ti case, is off by 6%, 16%, elevenfold, eightfold and 21%. Four more cases have no calculated rate. Nearly all the rates are of silanes and germanes, and none is of Mo, W, Ru, Rh or Ir, nor of an exchange between centres, a silylation, an addition to an oxo or a transfer of O."], "members": [{"member": "GeH4 + Br → GeH3 + HBr", "ωB97M-V": -3.5, "PW6B95-D3(BJ)": -6.7, "PBE0-D3(BJ)": -12.9, "r²SCAN-D4": -18.4}, {"member": "GeH4 + CF3 → GeH3 + CHF3", "ωB97M-V": -90.4, "PW6B95-D3(BJ)": -80.7, "PBE0-D3(BJ)": -80.5, "r²SCAN-D4": -73.9}, {"member": "GeH4 + CH3 → GeH3 + CH4", "ωB97M-V": -84.0, "PW6B95-D3(BJ)": -84.4, "PBE0-D3(BJ)": -81.7, "r²SCAN-D4": -73.3}, {"member": "GeH4 + Cl → GeH3 + HCl", "ωB97M-V": -76.5, "PW6B95-D3(BJ)": -73.9, "PBE0-D3(BJ)": -78.2, "r²SCAN-D4": -81.5}, {"member": "GeH4 + F → GeH3 + HF", "ωB97M-V": -205.9, "PW6B95-D3(BJ)": -203.6, "PBE0-D3(BJ)": -204.2, "r²SCAN-D4": -208.7}, {"member": "GeH4 + H → GeH3 + H2", "ωB97M-V": -76.4, "PW6B95-D3(BJ)": -76.1, "PBE0-D3(BJ)": -70.5, "r²SCAN-D4": -82.2}, {"member": "GeH4 + NH2 → GeH3 + NH3", "ωB97M-V": -92.4, "PW6B95-D3(BJ)": -89.4, "PBE0-D3(BJ)": -90.2, "r²SCAN-D4": -83.5}, {"member": "GeH4 + O → GeH3 + OH (O as a triplet)", "ωB97M-V": -75.1, "PW6B95-D3(BJ)": -71.1, "PBE0-D3(BJ)": -78.1, "r²SCAN-D4": -88.3}, {"member": "GeH4 + OH → GeH3 + H2O", "ωB97M-V": -134.9, "PW6B95-D3(BJ)": -131.5, "PBE0-D3(BJ)": -133.4, "r²SCAN-D4": -131.8}], "agreement": {"margin": 4.0, "all methods": {"on_each_member's_sign": {"agree": 8, "disagree": 0, "too_close_to_tell": 1}, "on_each_pair's_order": {"agree": 22, "disagree": 8, "too_close_to_tell": 6}}, "PW6B95-D3(BJ) against ωB97M-V": {"on_each_member's_sign": {"agree": 8, "disagree": 0, "too_close_to_tell": 1}, "on_each_pair's_order": {"agree": 31, "disagree": 0, "too_close_to_tell": 5}, "mean_difference": 2.41, "mean_absolute_difference_as_percent_of_the_mean_size": 3.4, "mean_absolute_difference_in_changes_between_members_as_percent_of_their_mean_size": 6.9}, "PBE0-D3(BJ) against ωB97M-V": {"on_each_member's_sign": {"agree": 8, "disagree": 0, "too_close_to_tell": 1}, "on_each_pair's_order": {"agree": 27, "disagree": 0, "too_close_to_tell": 9}, "mean_difference": 1.04, "mean_absolute_difference_as_percent_of_the_mean_size": 4.5, "mean_absolute_difference_in_changes_between_members_as_percent_of_their_mean_size": 10.9}, "r²SCAN-D4 against ωB97M-V": {"on_each_member's_sign": {"agree": 8, "disagree": 0, "too_close_to_tell": 1}, "on_each_pair's_order": {"agree": 22, "disagree": 7, "too_close_to_tell": 7}, "mean_difference": -0.278, "mean_absolute_difference_as_percent_of_the_mean_size": 9.6, "mean_absolute_difference_in_changes_between_members_as_percent_of_their_mean_size": 22.7}}}, {"quantity": "the enthalpy of the fastest path's highest saddle over the free reactants at 298 K, in kJ/mol", "methods_and_checks": ["Single points in def2-TZVPD in PySCF, on ωB97X-D3(BJ) structures (or in a few cases ωB97X-V's) that the learned potential OrbMol-v2 proposed, with harmonic thermal terms. Each is one reaction of free molecules in the gas, which was listed by rule, and the pair may react faster in another way. Against measurements on small molecules, ωB97M-V missed three of our five marks. Its reaction enthalpies are off by 7 kJ/mol on average (8%) in 27 cases with no transition metal, which passed, and by 20 (24%) in 14 with one, which missed. Its 16 rates of abstraction are off threefold on average, which passed. Its 12 other rates are off twentyfold, and their changes between like cases by 106%, which missed. The worst are its only two of transition metals: Ti(NMe2)4 with NH3 is ten million times too slow, for no known reason, and Fe(CO)4 with H2, which changes spin, 20,000 times too fast. Its 20 activation energies are off by 7 kJ/mol (42%), which missed. In that order CCSD(T), which lacks that Ti case, is off by 6%, 16%, elevenfold, eightfold and 21%. Four more cases have no calculated rate. Nearly all the rates are of silanes and germanes, and none is of Mo, W, Ru, Rh or Ir, nor of an exchange between centres, a silylation, an addition to an oxo or a transfer of O."], "members": [{"member": "GeH4 + CF3 → GeH3 + CHF3", "ωB97M-V": 8.8, "PW6B95-D3(BJ)": 4.8, "PBE0-D3(BJ)": 0.7, "r²SCAN-D4": -0.5}, {"member": "GeH4 + CH3 → GeH3 + CH4", "ωB97M-V": 20.2, "PW6B95-D3(BJ)": 11.0, "PBE0-D3(BJ)": 7.6, "r²SCAN-D4": 10.2}, {"member": "GeH4 + H → GeH3 + H2", "ωB97M-V": 8.5, "PW6B95-D3(BJ)": 0.9, "PBE0-D3(BJ)": -2.0, "r²SCAN-D4": -13.8}, {"member": "GeH4 + NH2 → GeH3 + NH3", "ωB97M-V": 10.0, "PW6B95-D3(BJ)": 2.2, "PBE0-D3(BJ)": -2.5, "r²SCAN-D4": -4.0}, {"member": "GeH4 + O → GeH3 + OH (O as a triplet)", "ωB97M-V": -2.4, "PW6B95-D3(BJ)": -10.4, "PBE0-D3(BJ)": -13.2, "r²SCAN-D4": -22.7}], "agreement": {"margin": 4.0, "all methods": {"on_each_member's_sign": {"agree": 1, "disagree": 1, "too_close_to_tell": 3}, "on_each_pair's_order": {"agree": 7, "disagree": 0, "too_close_to_tell": 3}}, "PW6B95-D3(BJ) against ωB97M-V": {"on_each_member's_sign": {"agree": 2, "disagree": 0, "too_close_to_tell": 3}, "on_each_pair's_order": {"agree": 7, "disagree": 0, "too_close_to_tell": 3}, "mean_difference": -7.32, "mean_absolute_difference_as_percent_of_the_mean_size": 73.3, "mean_absolute_difference_in_changes_between_members_as_percent_of_their_mean_size": 23.1}, "PBE0-D3(BJ) against ωB97M-V": {"on_each_member's_sign": {"agree": 1, "disagree": 0, "too_close_to_tell": 4}, "on_each_pair's_order": {"agree": 7, "disagree": 0, "too_close_to_tell": 3}, "mean_difference": -10.9, "mean_absolute_difference_as_percent_of_the_mean_size": 109.2, "mean_absolute_difference_in_changes_between_members_as_percent_of_their_mean_size": 23.6}, "r²SCAN-D4 against ωB97M-V": {"on_each_member's_sign": {"agree": 1, "disagree": 1, "too_close_to_tell": 3}, "on_each_pair's_order": {"agree": 7, "disagree": 0, "too_close_to_tell": 3}, "mean_difference": -15.2, "mean_absolute_difference_as_percent_of_the_mean_size": 152.1, "mean_absolute_difference_in_changes_between_members_as_percent_of_their_mean_size": 77.7}}}]}